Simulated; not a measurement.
{"film": "amorphous In–Ga–Zn oxide (In:Ga:Zn = 2:1:1)", "defect": "one F in place of an O", "series": "F atoms in place of O in amorphous In–Ga–Zn oxide (In:Ga:Zn = 2:1:1), from site to site", "method": "Plane-wave PAW DFT in our DFT code, at the one k-point (¼, ¼, ¼) and at the film's own fixed lattice. r²SCAN found the structures, with the middle of a smooth cutoff at 330 eV in the searches and then at 540 eV. HSE06, DD-PBE0 and HISS are single points at those structures, at 510 eV. DD-PBE0 has 1/ε∞ = 0.267 of exact exchange, by the film's calculated ε∞, and HISS is a double range-separated hybrid. An even number of electrons was relaxed without spin, and then tested for a lower magnetic state in r²SCAN, but not in the hybrids. \"HSE06, relaxed\" is no single point, but has each structure converged again in HSE06. At each charge DFT relaxed starting structures about the site. Where a first round of those gave a form of the wanted sort, with an even number of electrons, a learned potential proposed more. The lowest form of that sort was taken, which needn't be the lowest in the cell. Where hops were searched, it then settled, step by step, into any lower minimum that it reaches with its charge kept, either over less than 0.2 eV or, if that minimum is no hop away, by a way no higher than its lowest hop. The film wasn't annealed about it. At +1 it's the ion F⁻ at the chosen O's site, or within 2.5 Å of it. At −1, r²SCAN searched for a form that traps two further electrons on metals, of which one lies within 4.2 Å of that site or of the ion. Where there is none, or the level (+1/−1) lies over the conduction edge, it's a shallow donor as far as this search shows, and any such trap is at most metastable. Its starts had the ion at or beside its site, so that form and level are for an ion that has had no time to diffuse away. Parting into a neutral vacancy and a distant ion is often lower, and is estimated apart, where both were calculated. That adds the vacancy's formation energy to that of the added ion that is its cell's lowest in r²SCAN, with no interaction or barrier. Charge 0 wasn't searched, since all three traps of one electron that we tested gave it to the band in a larger cell. A hop moves the defect by over 1.5 Å, or changes which anions are bonded to each other. It keeps its charge all the way, and in r²SCAN has a barrier back of at least 0.15 eV. Ways on which the charge leaves for a band weren't aimed at, and don't count. A move of under 2.5 Å counts only if the ion both loses a metal and gains one. Changing places with an O was hardly searched. A hop may only cross the void that it's in, and leaving that can take several times as much, so the lowest doesn't show how mobile it is. Its hops were aimed at places between the film's atoms. Most leave its own site vacant, though an O may move in. Those by way of a second vacancy, which may be far lower, weren't searched. A hop's barrier is r²SCAN's highest saddle over the start, with no zero-point energy or correction for images. Where it has several, those within 0.1 eV of that one were tested too, and some lower ones, as where its prefactor is large. Its rate adds the waiting time over any of them that lengthens the wait by a quarter or more in some method. An untested one may still be the slowest. A rate is along that one way, and counts no time in any minimum but the start. A hop's end may fall further. A single hop may be undone, so these aren't the activation energies of diffusion. Climbing-image nudged elastic bands (NEBs) ran towards the likeliest neighbouring minima. A saddle was sought at each hump, and any that converged was relaxed down both sides, until saddles, or NEBs with no hump, joined the two ends, or a few rounds had run. The lowest hops found are given, with each sort of end in turn. Rates are from harmonic transition-state theory with quantum modes and no thermal expansion, times Skodje and Truhlar's tunnelling factor for a parabolic barrier. A prefactor is one saddle's rate divided by exp(−barrier/kT), so it includes the zero-point energy, which the barrier leaves out. Every method's rate has r²SCAN's prefactor, in which any other mode within 15 cm⁻¹ of zero counts as 15. The modes are the whole cell's, at the lower cutoff. Structures and charges are r²SCAN's. A way that was still unjoined after a few rounds of NEBs was dropped, unless those put it under every joined hop, in which case more were run. In, Ga and Zn count as bonded to O, F or N within 2.65, 2.35 and 2.5 Å, and to Cl within 0.35 more. Two anions are bonded within 2.1 Å, or 2.3 with Cl. A metal's count of O leaves out an added O₂. Its bond to O is broken or made if it passes that length by 0.15 Å on both sides.", "film's_making": "The film is modelled by 8 cubic, periodic and stoichiometric cells of 171 atoms, with no surface and no hydrogen of their own. A learned potential cooled each from a melt, at 10 K/ps from 1,900 to 700 K, at no pressure. r²SCAN relaxed the cells to zero pressure, though a cube keeps a shear stress of about 1 GPa, and aged them: it put a vacancy (neutral, and +2) or a proton at each O, or a hydride beside each metal atom, relaxed, undid that and relaxed again, and kept any form that was over 0.04 eV lower with no O–O or metal–metal bond. A wider search can still find lower ones. A sputtered or ALD film isn't made so, and its structure may differ.", "known_errors": "At 14 sites of seven such defects in two compositions, r²SCAN's search was repeated with about twice the starts and paths. Two, of F and Cl in an O's place, found lower starts and hadn't ended. Of the others' 14 lowest barriers, eight stayed within 0.05 eV, and six fell, by 3 to 23%, so a lower hop is often missed. Converged again in cells four times as large, in r²SCAN at the lower cutoff, 13 barriers moved by 0.06 eV (root mean square; 4% of their mean), and one of them by about 20%. Another, which moves 26 atoms, didn't converge there. At the same structures, 94 r²SCAN barriers, none of them O₂'s, differed in VASP by 0.05 eV (root mean square; 4% of their mean), and the oxide ion's by 9%. Against the RPA at the same structures, 131 barriers of F, Cl, N₂ and the oxide ion differed by 8% in r²SCAN, 4% in HSE06, 5% in DD-PBE0 and 14% in HISS (root mean squares, over their mean of 1.3 eV). These defects' prefactors weren't tested, and nor was the harmonic approximation.", "lab_check": "We know of no measured barrier or rate that is surely this defect's, so these values are unchecked.", "cell": {"atoms": "In36 Ga18 Zn18 O99", "side_Å": 13.11, "film's_density_g/cm³": 6.1}, "site": "cell 7, site 160 (Ga2Zn), an O that was chosen at random, apart from its cell's others", "charges": [{"charge": "+1", "start": {"it_is": "a fluoride ion", "its_anions": [{"atom": "F", "its_metals_(and_how_many_O_each_has)": "Ga at 1.95 Å (3 O), Ga at 2.06 Å (4 O), Zn at 2.18 Å (4 O)", "Bader_charge_e": -0.79}]}, "search": "18 relaxations at neighbouring places, 18 NEBs and 18 saddles, some of which may be the same", "hops": [{"hop": "F moves to another place", "its_move_Å": 2.24, "its_metals": {"kept": "Ga", "lost": "GaZn", "gained": "In"}, "from_its_site_at_the_start_and_the_end_Å": [0.4, 2.3], "an_O_ends_within_1_Å_of_where_it_was": false, "saddles_on_the_way": 2, "film's_change": {"furthest_move": "F by 2.24 Å", "move_over_0.5_Å": "1 F, 7 O, 1 Ga, 1 Zn and 1 In", "bonds_broken": "4 In–O and 2 Zn–O", "bonds_made": "2 In–O, 1 Ga–O and 2 Zn–O"}, "saddle": {"its_unstable_mode_moves_most": "F", "its_anions": [{"atom": "F", "its_metals_(and_how_many_O_each_has)": "Ga at 1.88 Å (4 O)", "Bader_charge_e": -0.81}], "atoms_within_3.5_Å_of_the_moving_F_xyz": "F 0.00 0.00 0.00; Ga -0.17 0.54 1.79; O -0.59 -0.59 -2.36; O 2.21 0.37 -1.25; O 1.56 1.32 1.56; O -1.00 -1.10 2.12; Ga 2.29 -1.34 -0.24; Ga 1.86 1.90 -0.21; O -1.69 1.53 1.46; In -2.02 0.77 -1.77; Zn -0.15 -2.66 1.04; O 1.06 -2.59 -0.77; Ga -0.87 -2.29 -1.79; O -1.60 -2.71 -0.15; O 0.51 3.05 -0.64; In 0.98 0.63 -3.08; O 2.69 -1.30 1.57; O -3.44 -0.01 -0.41", "imaginary_wavenumber_cm⁻¹": 122}, "end": {"it_is": "a fluoride ion", "its_anions": [{"atom": "F", "its_metals_(and_how_many_O_each_has)": "Ga at 1.99 Å (4 O), In at 2.24 Å (5 O)", "Bader_charge_e": -0.81}]}, "end_over_the_start_eV": {"r²SCAN": 1.03, "HSE06": 1.11, "DD-PBE0": 1.14, "HISS": 1.39, "HSE06, relaxed": 1.12}, "barrier_eV": {"r²SCAN": 1.23, "HSE06": 1.3, "DD-PBE0": 1.33, "HISS": 1.6, "HSE06, relaxed": 1.3}, "barrier's_range_across_methods": {"eV": 0.37, "percent_of_their_mean": 27}, "zero-point_change_eV": -0.06, "rates": {"100 °C": {"prefactor_THz": 33.0, "log10_of_the_rate_per_second": {"r²SCAN": -3.1, "HSE06": -4.0, "DD-PBE0": -4.4, "HISS": -8.1, "HSE06, relaxed": -4.1}, "range_in_decades": 5.0}, "250 °C": {"prefactor_THz": 25.0, "log10_of_the_rate_per_second": {"r²SCAN": 1.6, "HSE06": 0.9, "DD-PBE0": 0.6, "HISS": -2.0, "HSE06, relaxed": 0.9}, "range_in_decades": 3.6}, "400 °C": {"prefactor_THz": 23.0, "log10_of_the_rate_per_second": {"r²SCAN": 4.2, "HSE06": 3.6, "DD-PBE0": 3.4, "HISS": 1.4, "HSE06, relaxed": 3.6}, "range_in_decades": 2.8}}}], "barriers_of_the_other_hops_that_were_found,_in_r²SCAN_at_the_lower_cutoff_eV": [2.06, 2.27]}], "note_on_the_runs": "A run of rough relaxations has up to four, with the time of all and the steps of the longest.", "run_times": ["rough r²SCAN relaxations of a search, in our DFT code, 5 runs (171 atoms): 597 to 2,119 s each on 4 vCPUs (AMD EPYC, Intel Xeon).", "rough r²SCAN bands, with their saddles and descents, in our DFT code, 18 runs (171 atoms): 529 to 5,267 s each on 4 vCPUs (AMD EPYC, Intel Xeon).", "r²SCAN saddle search and single point, in our DFT code (171 atoms): 263 s on 8 vCPUs (AMD EPYC).", "single points in HSE06, DD-PBE0, HISS, with the search for lower states, in our DFT code (171 atoms): 925 s on 16 vCPUs (AMD EPYC).", "HSE06 saddle search and single point, in our DFT code (171 atoms): 30 s on one H100.", "r²SCAN relaxation and single point, in our DFT code (171 atoms): 223 s on 8 vCPUs (AMD EPYC).", "single points in HSE06, DD-PBE0, HISS, with the search for lower states, in our DFT code (171 atoms): 52 s on one H100.", "HSE06 relaxation and single point, in our DFT code (171 atoms): 26 s on one H100.", "the whole cell's rough r²SCAN force constants, by finite differences, in our DFT code, 2 runs (171 atoms): 230 to 244 s each on one H100."]}